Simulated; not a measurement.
{"formula": "TaIrS4", "space_group": "Pmn2_1", "property": "Bader charges", "method": {"name": "r²SCAN+rVV10, with Bader's analysis of the density", "program": "our DFT code", "known_error": "In our tests on over 100 crystals, our DFT code's and VASP's mean charges of an element differed by 0.01 e in the median, and by about 0.3 e at most, in perchlorates, where our DFT code's match a calculation with all the electrons."}, "notes": ["Sites are numbered by element in the order of the structure's list, and are given only where an element's atoms differ by 0.05 e or more.", "A Bader charge is not an oxidation state: in a salt it's usually smaller, and in an alloy it also counts how the atoms share the space.", "Our own script averages the atoms' charges, and gives any maximum of the density on a bond between two like atoms of a non-metal or metalloid to those atoms.", "The values leave out spin–orbit coupling."], "caution": "The crystal's structure or ground state is in some doubt; see the notes after the results.", "values": {"mean_charges_e": {"Ir": 0.45, "Ta": 2.11, "S": -0.64}, "charges_of_unlike_sites_e": {"S1": -0.33, "S2": -0.73, "S3": -0.96, "S4": -0.73, "S5": -0.96, "S6": -0.54, "S7": -0.33, "S8": -0.54}, "mean_basin_volumes_Å3": {"Ir": 15.0, "Ta": 11.5, "S": 22.4}}, "structure": {"cell": {"a": 3.469, "b": 11.284, "c": 11.86}, "sites": [["Ir", "2a", 0, 0.035, 0], ["Ir", "2a", 0, 0.241, 0.4965], ["Ta", "2a", 0, 0.551, 1.0031], ["Ta", "2a", 0, 0.7567, 0.4957], ["S", "2a", 0, 0.0581, 0.3953], ["S", "2a", 0, 0.1886, 0.8607], ["S", "2a", 0, 0.3493, 0.1088], ["S", "2a", 0, 0.393, 0.6378], ["S", "2a", 0, 0.5549, 0.3911], ["S", "2a", 0, 0.7, 0.8667], ["S", "2a", 0, 0.8523, 0.1006], ["S", "2a", 0, 0.9076, 0.6304]], "relaxed_in": "r²SCAN+rVV10", "starting_structure": "a guess, made by putting other elements into another crystal's structure, and relaxing or resizing it with learned potentials"}, "ground_state": {"method": "r²SCAN+rVV10", "program": "our DFT code", "energy_above_hull_meV_per_atom": 0, "magnetic_order": "none"}, "notes_on_the_results": {"notes": ["The remaining notes are on the crystal's structure and ground state.", "At its size, the gap in r²SCAN+rVV10 is typically 20 to 40% too narrow, by our tests, and can be under half the real one."]}, "run_times": {"this_property": ["Our DFT code, r²SCAN+rVV10 single point with Bader charges (24 atoms, 96 k-points): 30 s on 16 vCPUs (AMD EPYC)."]}}